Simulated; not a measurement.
{"formula": "La4B3C4", "space_group": "P2/m", "property": "plasma frequency and Fermi velocity", "method": {"name": "r²SCAN", "program": "The DFT code and BoltzTraP2 26.3.1", "known_error": "In our tests on 28 metals, its plasma frequencies missed the measured ones by 13% in the median and were mostly too high, most of all in the magnets Fe and FeSn, at 1.7 and 2.6 times the measured."}, "notes": ["BoltzTraP2 interpolated the bands from 573 irreducible k-points. The sums over the Fermi surface are at 300 K, without spin–orbit coupling. The plasma frequency is Drude's, unscreened. All electrons are taken to have one mean free path λ, which isn't calculated. Correlations that make electrons heavier are left out."], "structure": {"cell": {"a": 3.951, "b": 3.895, "c": 12.339, "beta": 98.19}, "sites": [["La", "2m", 0.2853, 0, 0.3459], ["La", "2n", 0.3169, 0.5, 0.8716], ["B", "1a", 0, 0, 0], ["B", "2n", 0.1295, 0.5, 0.5558], ["C", "2m", 0.1602, 0, 0.1149], ["C", "2n", 0.2263, 0.5, 0.6734]], "relaxed_in": "r²SCAN", "starting_structure": "a guess, made by putting other elements into another crystal's structure, and relaxing or resizing it with learned potentials"}, "values": {"plasma_frequency_eV": 2.37, "rms_fermi_velocity_1e5_m_per_s": 4.59, "resistivity_times_mean_free_path_1e-16_ohm_m2": 42.6, "lowest_plasma_frequency_eV": 1.99, "highest_plasma_frequency_eV": 2.57, "resistivity_times_mean_free_path_along_best_axis_1e-16_ohm_m2": 36.5, "resistivity_times_mean_free_path_along_worst_axis_1e-16_ohm_m2": 62.1}, "ground_state": {"method": "r²SCAN", "program": "dft", "energy_above_hull_meV_per_atom": 17, "magnetic_order": "none"}, "notes_on_the_results": {"notes": ["The plasma frequency is 2.57 eV normal to the bc plane, 2.51 along b and 1.99 along c, with a root mean square of 2.37. On their own k-mesh, these sums have 0.17 states per eV and atom at the Fermi level.", "The resistivity times λ is 36.5 × 10⁻¹⁶ Ω m² normal to the bc plane, 37.2 along b and 62.1 along c, with a harmonic mean of 42.6.", "The remaining notes are on the crystal's structure and ground state.", "The crystal's relaxation began in space group P-1 with 11 atoms in the primitive cell, and ended within 0.03 Å of the higher symmetry of space group P2/m."]}, "run_times": {"this_property": ["r²SCAN single point with band energies, 3 runs (11 atoms, 270 k-points): from 17 s (bands at 211 k-points) to 25 s (bands at 573 k-points) on 16 vCPUs (AMD EPYC), summing to 61 s.", "BoltzTraP2, band interpolation and Boltzmann transport, 2 runs (11 atoms, 5 bands): 4 s (211 irreducible k-points) and 4 s (573 irreducible k-points) on 4 vCPUs (Intel Xeon).", "Together these used 17 vCPU-minutes."]}}